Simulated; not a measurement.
{"film": "amorphous In–Ga–Zn oxide (In:Ga:Zn = 5:1:3)", "defect": "an oxygen vacancy", "series": "Oxygen vacancies in amorphous In–Ga–Zn oxide (In:Ga:Zn = 5:1:3), from site to site", "method": "Plane-wave PAW DFT in our DFT code, at the one k-point (¼, ¼, ¼) and at the film's own fixed lattice. r²SCAN found the structures, with the middle of a smooth cutoff at 330 eV in the searches and then at 540 eV. HSE06, DD-PBE0 and HISS are single points at those structures, at 510 eV. DD-PBE0 has 1/ε∞ = 0.255 of exact exchange, by the film's calculated ε∞, and HISS is a double range-separated hybrid. An even number of electrons was relaxed without spin, and then tested for a lower magnetic state in r²SCAN, but in the hybrids only at saddles with a narrow gap. \"HSE06, relaxed\" is no single point, but has each structure converged again in HSE06. At each charge DFT relaxed starting structures about the site, and for a full shell that stayed there a learned potential proposed more. The lowest form at the site was taken, which needn't be the lowest in the cell. Where hops were searched, it then settled, step by step, into any lower minimum that it reaches with its electrons kept, either over less than 0.2 eV or, if that minimum is no hop away, by a way no higher than its lowest hop. Values are for the settled form unless they say otherwise. A vacancy lies at that O site of the perfect film which is left over when all O are matched to those by the least movement, so it can move while trapped electrons stay on some of the same metals. An ionised one often settles at another site, and its main level then includes that move. Annealing, which wasn't done, would let an ionised one find lower sites and the glass close up further about it, and so raise its levels. A hop moves an O or H by over 1.5 Å to another site, or changes what an H is bonded to. It keeps any trapped electrons at every minimum and saddle on its way, and in r²SCAN has a barrier back of at least 0.15 eV. Its barrier is r²SCAN's highest saddle over the start, with no zero-point energy or correction for images. Where it has several, those within 0.1 eV of that one were tested too, and some lower ones, as where its prefactor is large. Its rate adds the waiting time over any of them that lengthens the wait by a quarter or more in some method. An untested one may still be the slowest. A rate is along that one way, and counts no time in any minimum but the start. A hop's end may fall further. A single hop may be undone, so these aren't the activation energies of diffusion. Climbing-image nudged elastic bands (NEBs) ran towards the likeliest neighbouring minima. A saddle was sought at each hump, and any that converged was relaxed down both sides, until saddles, or NEBs with no hump, joined the two ends, or a few rounds had run. The lowest hops found are given, with each sort of end in turn. Rates are from harmonic transition-state theory with quantum modes and no thermal expansion, times Skodje and Truhlar's tunnelling factor for a parabolic barrier. A prefactor is one saddle's rate divided by exp(−barrier/kT), so it includes the zero-point energy, which the barrier leaves out. Every method's rate has r²SCAN's prefactor, in which any other mode within 15 cm⁻¹ of zero counts as 15. The modes are the whole cell's, at the lower cutoff. Structures and charges are r²SCAN's. In, Ga and Zn count as bonded to O within 2.65, 2.35 and 2.5 Å, and to H within 2.45, 2.2 and 2.25. A bond to O is broken or made if it passes that by 0.15 Å on both sides. Coordinates are in Å from the O, the vacant site, the H or the middle of two H.", "film's_making": "The film is modelled by 6 cubic, periodic and stoichiometric cells of 168 atoms, with no surface and no hydrogen of their own. A learned potential cooled each from a melt, at 10 K/ps from 1,900 to 700 K, at no pressure. 2 more of this film's cells were dropped for beginning to crystallise. r²SCAN relaxed the cells to zero pressure, though a cube keeps a shear stress of about 1 GPa, and aged them: it put a vacancy (neutral, and +2) or a proton at each O, or a hydride beside each metal atom, relaxed, undid that and relaxed again, and kept any form that was over 0.04 eV lower with no O–O or metal–metal bond. A wider search can still find lower ones. A sputtered or ALD film isn't made so, and its structure may differ.", "known_errors": "At 34 sites r²SCAN's search was repeated with twice the effort and another seed. Of their 50 lowest barriers, 37 stayed within 0.05 eV. The rest moved by a median of 24%, and three several-fold, mostly as the defect began in another form. At the full cutoff and with opposite finite differences, 12 hops' r²SCAN prefactors moved by 0.08 of a decade (root mean square; 20%), but the harmonic approximation itself wasn't tested. Converged again in cells eight times as large, in r²SCAN at the lower cutoff, 61 barriers moved by 0.10 eV (root mean square; 12% of their mean), and most where the defect rearranges the film widely. Nine more had saddles whose filled level lay over r²SCAN's conduction edge or within 0.3 eV of it, and at least four of those ionised. Even with their electrons kept at the defect, the nine fell by 25% on average (17% in HSE06 at those structures), and two by over 75%. At the same structures, 31 r²SCAN barriers differed in VASP by 0.05 eV (root mean square; 6%). Against the RPA at the same structures, 36 barriers of defects with H were on average 12% lower in r²SCAN, and 7 to 8% in HSE06 and DD-PBE0, while HISS's scattered by 12%. For 24 of bare vacancies, the root mean square difference was 5% in HSE06 and DD-PBE0, 10% in r²SCAN and 14% in HISS. ", "lab_check": "We found no measured barrier or rate that is known to be this defect's, so these values are unchecked. Models of films' anneals and transistors' drift that were built on like calculations have missed their tests against measurements.", "cell": {"atoms": "In40 Ga8 Zn24 O96", "side_Å": 12.89, "film's_density_g/cm³": 6.31}, "site": "cell 1, site 108 (In2GaZn), an O that was chosen at random, apart from its cell's others", "charges": [{"charge": "+2", "start": {"vacant_O_site_in_the_perfect_film": {"its_metals_(and_how_many_O_each_has)": "Ga at 1.92 Å (4 O), Zn at 2.14 Å (5 O), In at 2.26 Å (6 O), In at 2.28 Å (6 O)", "Bader_charge_e": -1.3, "electron's_potential_energy_over_the_mean_at_O_eV": -0.49}}, "search": "14 relaxations at neighbouring places, 35 NEBs and 31 saddles", "hops": [{"hop": "the vacancy moves", "saddles_on_the_way": 2, "film's_change": {"furthest_move": "O by 3.05 Å", "move_over_0.5_Å": "2 O and 3 Zn", "bonds_broken": "3 In–O and 3 Zn–O", "bonds_made": "2 In–O and 2 Zn–O"}, "saddle": {"its_unstable_mode_moves_most": "O", "moving_O's_metals": "Zn at 1.86 Å (3 O), In at 2.19 Å (6 O), Zn at 2.33 Å (4 O)", "atoms_within_3.5_Å_of_the_moving_O_xyz": "O 0.00 0.00 0.00; Zn 0.61 1.38 1.09; In -0.56 -0.43 -2.07; Zn -2.17 0.82 0.17; In 2.58 -0.45 -0.61; O 1.52 0.39 -2.32; O 2.38 1.54 0.15; O -2.60 -0.48 -1.19; O -1.84 1.60 1.86; O -0.77 -2.55 -1.67; O -2.32 -1.93 1.01; Ga -1.12 -2.99 0.04; In 1.73 2.41 -1.82", "imaginary_wavenumber_cm⁻¹": 126}, "end": {"metals_about_the_emptied_site": "In2Zn2"}, "end_over_the_start_eV": {"r²SCAN": -0.32, "HSE06": -0.3, "DD-PBE0": -0.3, "HISS": -0.32}, "barrier_eV": {"r²SCAN": 0.69, "HSE06": 0.69, "DD-PBE0": 0.69, "HISS": 0.68}, "barrier's_range_across_methods": {"eV": 0.01, "percent_of_their_mean": 2}, "zero-point_change_eV": 0.0, "rates": {"100 °C": {"prefactor_THz": 3.6, "log10_of_the_rate_per_second": {"r²SCAN": 3.2, "HSE06": 3.3, "DD-PBE0": 3.2, "HISS": 3.4}, "range_in_decades": 0.2}, "250 °C": {"prefactor_THz": 3.8, "log10_of_the_rate_per_second": {"r²SCAN": 5.9, "HSE06": 6.0, "DD-PBE0": 5.9, "HISS": 6.0}, "range_in_decades": 0.1}, "400 °C": {"prefactor_THz": 3.9, "log10_of_the_rate_per_second": {"r²SCAN": 7.4, "HSE06": 7.4, "DD-PBE0": 7.4, "HISS": 7.5}, "range_in_decades": 0.1}}, "notes": ["At the end, relaxing in HSE06 led to another structure, with a move of 0.7 Å, so that has no value."]}, {"hop": "the vacancy moves", "saddles_on_the_way": 3, "film's_change": {"furthest_move": "O by 3.32 Å", "move_over_0.5_Å": "6 O, 7 Zn, 1 Ga and 1 In", "bonds_broken": "4 In–O, 1 Ga–O and 5 Zn–O", "bonds_made": "3 In–O, 1 Ga–O and 6 Zn–O"}, "saddle": {"its_unstable_mode_moves_most": "O", "moving_O's_metals": "In at 2.07 Å (5 O), In at 2.12 Å (5 O), Zn at 2.23 Å (5 O), In at 2.51 Å (6 O)", "atoms_within_3.5_Å_of_the_moving_O_xyz": "O 0.00 0.00 0.00; In -1.50 -0.70 -1.23; In 1.95 -0.76 0.34; Zn -0.25 1.47 1.65; O 1.77 1.34 1.10; In 0.95 2.20 -0.74; O -1.08 2.53 -0.04; Zn -2.77 1.64 0.39; O -1.58 -2.76 -0.70; O 1.73 -2.80 -0.35; O -3.31 -0.31 -0.15; O -0.99 -0.71 -3.25", "imaginary_wavenumber_cm⁻¹": 65}, "end": {"metals_about_the_emptied_site": "In4"}, "end_over_the_start_eV": {"r²SCAN": -1.35, "HSE06": -1.26, "DD-PBE0": -1.26, "HISS": -1.15}, "barrier_eV": {"r²SCAN": 0.7, "HSE06": 0.69, "DD-PBE0": 0.68, "HISS": 0.65}, "barrier's_range_across_methods": {"eV": 0.05, "percent_of_their_mean": 7}, "zero-point_change_eV": -0.02, "rates": {"100 °C": {"prefactor_THz": 6.7, "log10_of_the_rate_per_second": {"r²SCAN": 3.4, "HSE06": 3.6, "DD-PBE0": 3.6, "HISS": 4.1}, "range_in_decades": 0.7}, "250 °C": {"prefactor_THz": 6.5, "log10_of_the_rate_per_second": {"r²SCAN": 6.1, "HSE06": 6.2, "DD-PBE0": 6.3, "HISS": 6.6}, "range_in_decades": 0.5}, "400 °C": {"prefactor_THz": 6.4, "log10_of_the_rate_per_second": {"r²SCAN": 7.6, "HSE06": 7.7, "DD-PBE0": 7.7, "HISS": 7.9}, "range_in_decades": 0.4}}}, {"hop": "the vacancy moves", "saddles_on_the_way": 3, "film's_change": {"furthest_move": "O by 2.69 Å", "move_over_0.5_Å": "6 O, 7 Zn, 1 Ga and 1 In", "bonds_broken": "3 In–O, 1 Ga–O and 6 Zn–O", "bonds_made": "2 In–O, 1 Ga–O and 6 Zn–O"}, "saddle": {"its_unstable_mode_moves_most": "O", "moving_O's_metals": "Zn at 1.91 Å (4 O), In at 2.06 Å (5 O)", "atoms_within_3.5_Å_of_the_moving_O_xyz": "O 0.00 0.00 0.00; Zn -1.68 0.81 0.39; In 0.48 -1.50 -1.32; O 2.72 -0.43 0.25; In 2.26 1.64 -0.28; Zn 1.77 -1.39 1.68; O -1.11 2.29 1.57; In -0.50 1.70 -2.42; O -2.33 1.07 -1.58; O -0.48 -0.38 -2.95; O 0.90 -3.00 0.68; O 0.44 -1.57 3.00; O 2.12 -0.99 -2.49; In -0.88 -2.75 1.86; O 1.58 2.10 -2.21", "imaginary_wavenumber_cm⁻¹": 121}, "end": {"metals_about_the_emptied_site": "In3Zn"}, "end_over_the_start_eV": {"r²SCAN": -1.02, "HSE06": -0.9, "DD-PBE0": -0.89, "HISS": -0.77}, "barrier_eV": {"r²SCAN": 1.0, "HSE06": 1.12, "DD-PBE0": 1.12, "HISS": 1.25}, "barrier's_range_across_methods": {"eV": 0.25, "percent_of_their_mean": 22}, "zero-point_change_eV": -0.07, "rates": {"100 °C": {"prefactor_THz": 630.0, "log10_of_the_rate_per_second": {"r²SCAN": 1.3, "HSE06": -0.3, "DD-PBE0": -0.4, "HISS": -2.1}, "range_in_decades": 3.4}, "250 °C": {"prefactor_THz": 550.0, "log10_of_the_rate_per_second": {"r²SCAN": 5.1, "HSE06": 3.9, "DD-PBE0": 3.9, "HISS": 2.7}, "range_in_decades": 2.4}, "400 °C": {"prefactor_THz": 520.0, "log10_of_the_rate_per_second": {"r²SCAN": 7.2, "HSE06": 6.3, "DD-PBE0": 6.3, "HISS": 5.3}, "range_in_decades": 1.9}}}], "notes": ["At the start, relaxing in HSE06 led to another structure, with a move of 0.5 Å, so that has no value."]}, {"charge": "0", "start": {"vacant_O_site_in_the_perfect_film": {"its_metals_(and_how_many_O_each_has)": "Ga at 1.92 Å (4 O), Zn at 2.14 Å (5 O), In at 2.26 Å (6 O), In at 2.28 Å (6 O)", "Bader_charge_e": -1.3, "electron's_potential_energy_over_the_mean_at_O_eV": -0.49}, "trapped_electrons": {"of_the_highest_filled_level": "Ga with 3 O has 18% (and gains 0.64 e), In with 4 O has 12% (and gains 0.40 e)", "closest_of_those_metals": "Ga–In at 2.99 Å, against 3.47 in the perfect film"}}, "search": "15 relaxations at neighbouring places, 19 NEBs and 19 saddles", "ionising": "It can give electrons to the conduction band. In r²SCAN the lowest such way found has its top 0.61 eV over the start. That is only an upper bound, and has no rate, since the band lies well over its true edge at this k-point. That way is lower than any hop that was found at this charge, so in r²SCAN it would probably ionise first.", "hops": [{"hop": "the vacancy moves", "saddles_on_the_way": 2, "film's_change": {"furthest_move": "O by 3.36 Å", "move_over_0.5_Å": "4 O", "bonds_broken": "1 In–O, 1 Ga–O and 3 Zn–O", "bonds_made": "4 In–O, 1 Ga–O and 3 Zn–O"}, "saddle": {"its_unstable_mode_moves_most": "O", "moving_O's_metals": "Ga at 1.95 Å (4 O), In at 2.05 Å (5 O), Zn at 2.08 Å (4 O)", "atoms_within_3.5_Å_of_the_moving_O_xyz": "O 0.00 0.00 0.00; Ga -1.89 -0.34 0.32; In 1.12 1.71 -0.04; Zn 0.73 -1.85 0.62; O -1.26 -1.69 1.46; O -2.32 -0.06 -1.42; Ga 0.68 -1.24 -2.39; O 1.42 -0.91 2.22; O 0.01 2.43 -1.82; In -0.47 -0.34 3.06", "imaginary_wavenumber_cm⁻¹": 215}, "end": {"trapped_electrons": {"of_the_highest_filled_level": "Ga with 3 O has 22% (and gains 0.71 e), Zn with 3 O has 18% (and gains 0.43 e)", "closest_of_those_metals": "Ga–Zn at 2.56 Å, against 3.22 in the perfect film"}, "metals_about_the_emptied_site": "InGaZn"}, "end_over_the_start_eV": {"r²SCAN": -0.65, "HSE06": -0.68, "DD-PBE0": -0.69, "HISS": -0.76, "HSE06, relaxed": -0.71}, "barrier_eV": {"r²SCAN": 1.88, "HSE06": 2.08, "DD-PBE0": 2.16}, "barrier's_range_across_methods": {"eV": 0.29, "percent_of_their_mean": 14}, "zero-point_change_eV": -0.02, "rates": {"100 °C": {"prefactor_THz": 380.0, "log10_of_the_rate_per_second": {"DD-PBE0": -14.6}}, "250 °C": {"prefactor_THz": 390.0, "log10_of_the_rate_per_second": {"DD-PBE0": -6.3}}, "400 °C": {"prefactor_THz": 390.0, "log10_of_the_rate_per_second": {"DD-PBE0": -1.6}}}, "notes": ["At the saddle, in HISS, the electrons lie in the conduction band, so there is no value.", "At the saddle, in r²SCAN, HSE06 and relaxed HSE06, the highest filled level lies over the conduction edge or within 0.3 eV of it, so in a larger cell the band may take its electrons.", "At the saddle, in HISS, two electrons are unpaired, though the structure was found without spin.", "At the saddle, the program warns of gap_may_close in HISS.", "At the saddle, relaxing in HSE06 led to another structure, with a move of 0.6 Å, so that has no value."]}]}], "note_on_the_runs": "A run of rough relaxations has up to four, with the time of all and the steps of the longest.", "run_times": ["rough r²SCAN relaxations of a search, in our DFT code, 8 runs (167 atoms): 147 to 581 s each on 8 vCPUs (AMD EPYC, Intel Xeon).", "rough r²SCAN bands, with their saddles and descents, in our DFT code, 54 runs (167 atoms): 119 to 1,549 s each on 8 vCPUs (AMD EPYC, Intel Xeon).", "r²SCAN saddle search and single point, in our DFT code, 5 runs (167 atoms): 293 to 585 s each on 8 vCPUs (AMD EPYC).", "single points in HSE06, DD-PBE0, HISS, with the search for lower states, in our DFT code, 8 runs (167 atoms): 38 to 205 s each on one H200.", "HSE06 saddle search and single point, in our DFT code, 4 runs (167 atoms): 30 to 57 s each on one H200.", "r²SCAN relaxation and single point, in our DFT code, 4 runs (167 atoms): 209 to 264 s each on 8 vCPUs (AMD EPYC).", "HSE06 relaxation and single point, in our DFT code, 4 runs (167 atoms): 22 to 35 s each on one H200.", "the whole cell's rough r²SCAN force constants, by finite differences, in our DFT code, 6 runs (167 atoms): 173 to 212 s each on one H200.", "the whole cell's rough r²SCAN force constants, by finite differences, in our DFT code, 2 runs (167 atoms): 186 to 193 s each on one H100.", "single points in r²SCAN, HSE06, DD-PBE0, HISS, with the search for lower states, in our DFT code, 4 runs (167 atoms): 40 to 45 s each on one H100."]}